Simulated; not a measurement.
{"title": "Ordered monolayers of R–SH (R = octyl) on bare hexagonal La₂O₃(0001)", "method": "Plane-wave PAW DFT in VASP 6.6.1, at 0 K with no vibrations. rev-vdW-DF2 relaxed the structures, and r²SCAN+rVV10, optB88-vdW and BEEF-vdW are single points on those. The three vdW-DFs use VASP's recommended PAW datasets at 500 eV, and r²SCAN+rVV10 harder ones at 600 eV. The single points have real-space projectors, a dipole correction and on a metal a finer mesh of k-points than the relaxations. Smearing is Gaussian, of 0.15 eV on a metal and otherwise 0.03, and energies are extrapolated to none. At each density, rigid molecules with extended chains were packed from random starts, the learned potential PET-MAD-S with D3 relaxed and varied the best of those, and DFT relaxed the lowest few. The free molecule is the lowest of up to four conformers, with its chain extended. A second search on the potential began from the lowest arrangements of the heads and their protons that it had found with ethyl tails. Where a layer seemed to lie too high it had a further start, which was built from a like layer with another tail or on a like face, or came from a longer search on the potential.", "known_errors": "This kind of calculation missed our marks against measured monolayers, each of which was compared at its measured density, or else at the one with the lowest energy per molecule. For 33 layers the change of work function was off by 0.5 to 0.6 eV (69 to 87%, by the functional), mostly too negative, which is about as poor as guessing one value. Only 8 of those were measured from a clean face, and there rev-vdW-DF2 was off by 0.4 eV (56%). The tilts of 22 were off by 23° (109%), mostly too large. The thicknesses of 13 were off by 18%, and the densities of 18 by 19%, both mostly too small. The energies are unchecked. A second, harder search of 55 random layers found a packing over 0.1 eV lower for 3 of them, by up to 0.3 eV (16%). It moved their changes of work function, which depend strongly on the packing, by about 0.14 eV (12%) on average, and by up to 1.6 eV. Finer k-points moved 16 layers' energies by at most 0.02 eV (0.3% on average). The layer is a perfect crystal with at most three molecules in its cell, on a flat face. So small a cell can space the heads unevenly, which overstates a layer's crowding. A real layer has disordered chains, domains and pinholes, and may rebuild the face, as thiolates do on Cu, Ag and Au by binding adatoms. The search started from the stated form of the head, with acidic protons free to move, so another form may be lower. No barrier to forming the layer, or to its falling apart, was calculated. The energies leave out the entropy that a gas loses on binding, and any solvent, so they don't by themselves say which density forms. ", "face": {"name": "bare hexagonal La₂O₃(0001)", "made": "The slab was cut from the bulk crystal, with 2 layers of five planes, of which the lowest is held. Its back is bare and relaxed. It keeps the lattice constants of r²SCAN+rVV10, and was relaxed again in each layer's own cell."}, "molecule": {"formula": "C₈H₁₈S", "smiles": "SCCCCCCCC", "R": "octyl"}, "equation": "R–SH → RS* + H*", "notation": "* marks what is on the face, and a negative energy is downhill from the clean face and the gas. The H* is on one of the face's anions. A tilt is from the face's normal, and the thickness runs from the clean face's highest atom to each molecule's highest, both other than H, and is averaged over the cell's molecules. The change of work function is that of the vacuum level over the face, against that under the slab. It leaves out band bending.", "layers": [{"molecules_per_nm²": 4.99, "area_per_molecule_Å²": 20.0, "molecules_in_the_cell": 2, "k_points": "3×3", "energy_of_the_equation_per_molecule_eV": {"rev-vdW-DF2": -1.41, "r²SCAN+rVV10": -1.67, "optB88-vdW": -1.66}, "energy_per_area_in_rev-vdW-DF2_eV_per_nm²": -7.0, "thickness_Å": 11.5, "gauche_bonds_within_the_cell's_tails": 0, "each_molecule's_bonds_to_the_face_Å": ["S–La 3.02, S–La 3.04, S–La 3.25", "S–La 3.00, S–La 3.03, S–La 3.13"], "packings_relaxed_with_the_potential": 415, "DFT's_other_packings_above_it_eV_per_molecule": [0.08, 0.19], "notes_on_the_results": {"doubts": ["One of the face's O has moved by 2.4 Å under the layer, and the values include that change of the face."]}}, {"molecules_per_nm²": 3.74, "area_per_molecule_Å²": 26.7, "molecules_in_the_cell": 2, "k_points": "2×3", "energy_of_the_equation_per_molecule_eV": {"rev-vdW-DF2": -1.91, "r²SCAN+rVV10": -2.12, "optB88-vdW": -2.2}, "energy_per_area_in_rev-vdW-DF2_eV_per_nm²": -7.2, "thickness_Å": 9.0, "gauche_bonds_within_the_cell's_tails": 0, "each_molecule's_bonds_to_the_face_Å": ["S–La 3.06, S–La 3.09, S–La 3.14", "S–La 3.06, S–La 3.09, S–La 3.14"], "packings_relaxed_with_the_potential": 424, "DFT's_other_packings_above_it_eV_per_molecule": [0.07, 0.18], "notes_on_the_results": {"doubts": ["One of the face's O has moved by 2.4 Å under the layer, and the values include that change of the face."]}}, {"molecules_per_nm²": 2.99, "area_per_molecule_Å²": 33.4, "molecules_in_the_cell": 2, "k_points": "2×3", "energy_of_the_equation_per_molecule_eV": {"rev-vdW-DF2": -1.62, "r²SCAN+rVV10": -1.85, "optB88-vdW": -1.9}, "energy_per_area_in_rev-vdW-DF2_eV_per_nm²": -4.8, "thickness_Å": 7.3, "gauche_bonds_within_the_cell's_tails": 0, "each_molecule's_bonds_to_the_face_Å": ["S–La 3.00, S–La 3.03", "S–La 2.97, S–La 3.13, S–La 3.29"], "packings_relaxed_with_the_potential": 391, "DFT's_other_packings_above_it_eV_per_molecule": [0.02, 0.03, 0.14], "notes_on_the_results": {"doubts": ["One of the face's O has moved by 1.2 Å under the layer, and the values include that change of the face."]}}], "between_the_densities": {"molecules_per_nm²_with_the_lowest_energy_per_molecule": {"rev-vdW-DF2": 3.74, "r²SCAN+rVV10": 3.74, "optB88-vdW": 3.74, "BEEF-vdW": 3.74}, "one_density_is_within_0.05_eV_of_the_lowest_in_every_method": true, "energy_of_each_added_molecule_eV": {"from 2.99 to 3.74 per nm²": {"rev-vdW-DF2": -3.1, "r²SCAN+rVV10": -3.2, "optB88-vdW": -3.4, "BEEF-vdW": -2.8}}, "note": "An added molecule's energy is a small difference between two layers, which magnifies their errors several times."}, "structure_of_one_layer": {"molecules_per_nm²": 3.74, "cell_Å": [[-7.857, 0.0, 0.0], [0.0, -6.805, 0.0], [0.0, 0.0, 42.0]], "atoms_Å": ["O -3.93 -2.27 1.00 held", "La -5.89 -1.14 1.60 held", "O -1.97 -3.40 3.11 held", "La -3.93 -2.27 4.59 held", "O -5.90 -1.14 5.24 held", "O -4.01 -2.33 7.07", "La -5.80 -1.04 7.72", "O -1.36 -0.85 10.08", "La -3.78 -2.15 10.66", "O -6.08 -1.34 10.14", "O -0.00 -2.27 1.00 held", "La -1.97 -1.14 1.60 held", "O -5.90 -3.40 3.11 held", "La -0.00 -2.27 4.59 held", "O -1.97 -1.14 5.24 held", "O 0.07 -2.22 7.14", "La -2.03 -1.23 7.75", "O -3.84 -0.05 9.05", "La -0.04 -2.47 11.01", "O -2.10 -3.42 12.07", "O -1.97 -5.67 1.00 held", "La -3.93 -4.54 1.60 held", "O -0.00 0.00 3.11 held", "La -1.97 -5.67 4.59 held", "O -3.93 -4.54 5.24 held", "O -1.89 -5.73 7.07", "La -3.87 -4.63 7.75", "O -4.55 -4.24 10.07", "La -2.11 -5.55 10.66", "O -3.80 -6.82 12.07", "O -5.89 -5.67 1.00 held", "La -0.00 -4.54 1.60 held", "O -3.93 0.00 3.11 held", "La -5.90 -5.67 4.59 held", "O -0.00 -4.54 5.24 held", "O -5.98 -5.62 7.14", "La -0.10 -4.44 7.71", "O -2.06 -3.45 9.05", "La -5.85 -5.87 11.00", "O 0.18 -4.74 10.14", "S -8.21 -6.84 12.84", "C -7.93 -6.28 14.56", "C -8.73 -5.04 14.93", "C -8.46 -4.59 16.37", "C -9.01 -3.21 16.73", "C -8.53 -2.77 18.12", "C -8.94 -1.36 18.52", "C -8.42 -0.96 19.90", "C -8.82 0.45 20.31", "H -6.85 -6.06 14.69", "H -8.18 -7.11 15.24", "H -9.81 -5.23 14.79", "H -8.46 -4.22 14.23", "H -7.36 -4.59 16.53", "H -8.86 -5.34 17.07", "H -10.11 -3.22 16.69", "H -8.68 -2.47 15.98", "H -8.91 -3.49 18.88", "H -7.43 -2.85 18.16", "H -8.56 -0.64 17.77", "H -10.04 -1.27 18.50", "H -7.32 -1.06 19.91", "H -8.80 -1.69 20.65", "H -9.91 0.57 20.33", "H -8.43 0.71 21.31", "H -8.41 1.19 19.60", "S -5.54 -3.45 12.84", "C -5.80 -2.88 14.57", "C -4.96 -1.66 14.93", "C -5.22 -1.19 16.36", "C -4.53 0.13 16.72", "C -4.93 0.64 18.10", "C -4.27 1.95 18.51", "C -4.74 2.45 19.88", "C -4.02 3.72 20.33", "H -5.57 -3.72 15.25", "H -6.87 -2.64 14.70", "H -5.20 -0.85 14.22", "H -3.88 -1.89 14.80", "H -4.91 -1.97 17.08", "H -6.31 -1.07 16.51", "H -4.78 0.89 15.95", "H -3.43 -0.00 16.67", "H -6.03 0.76 18.13", "H -4.69 -0.13 18.86", "H -3.17 1.82 18.51", "H -4.48 2.72 17.74", "H -4.57 1.65 20.62", "H -5.83 2.62 19.85", "H -4.18 4.54 19.60", "H -4.39 4.07 21.31", "H -2.94 3.56 20.42", "H -3.46 -6.90 12.98", "H -2.43 -3.50 12.98"]}, "run_times": ["rev-vdW-DF2 relaxation of a molecule in VASP, with the learned potential PET-MAD-S choosing the steps, 2 runs (27 atoms): 268 to 273 s each on 32 vCPUs (AMD EPYC).", "single points of a molecule in VASP, in rev-vdW-DF2, optB88-vdW, BEEF-vdW (27 atoms): 271 s on 32 vCPUs (AMD EPYC).", "single points of a molecule in VASP, in r²SCAN+rVV10 (27 atoms): 659 s on 32 vCPUs (AMD EPYC).", "search over packings with the learned potential PET-MAD-S and D3, 21 runs (48 to 104 atoms): 265 to 1,170 s each on 32 vCPUs (AMD EPYC, Intel Xeon).", "rev-vdW-DF2 relaxation in VASP, with the learned potential PET-MAD-S choosing the steps, 10 runs (84 to 104 atoms): 647 to 3,248 s each on 32 vCPUs (AMD EPYC, Intel Xeon).", "rev-vdW-DF2 relaxation in VASP, with the learned potential PET-MAD-S choosing the steps, 7 runs (30 to 50 atoms): 611 to 2,763 s each on 16 vCPUs (AMD EPYC, Intel Xeon).", "single points in VASP, in rev-vdW-DF2, optB88-vdW, BEEF-vdW, 3 runs (84 to 104 atoms): 790 to 1,966 s each on 32 vCPUs (AMD EPYC).", "single points in VASP, in r²SCAN+rVV10, 6 runs (30 to 104 atoms): 899 to 3,856 s each on 32 vCPUs (AMD EPYC, Intel Xeon).", "single points in VASP, in rev-vdW-DF2, with spin, 3 runs (84 to 104 atoms): 640 to 1,067 s each on 32 vCPUs (AMD EPYC, Intel Xeon).", "single points in VASP, in rev-vdW-DF2, optB88-vdW, BEEF-vdW, 3 runs (30 to 50 atoms): 1,137 to 2,136 s each on 16 vCPUs (AMD EPYC, Intel Xeon)."]}